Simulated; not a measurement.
{"formula": "Ca2PtGa", "space_group": "R3m", "property": "orbital make-up of the electronic states", "method": {"name": "r²SCAN+rVV10, with Löwdin's projections of the states", "program": "our DFT code", "known_error": "In our tests on 61 crystals, our DFT code and VASP agreed within 0.05 eV on a centre and 1 point on a share nine times in ten, but another choice of orbitals often changes a share by 10 to 60% of itself, and typically moves a centre by 0.1 eV, or by 0.3 for an early metal's d and 0.7 for a metal's p."}, "notes": ["Our DFT code projects the states on free atoms' orbitals, made orthogonal by Löwdin's method, and our own script averages over energy, so counts and shares are approximate.", "A shell's centre is the mean energy of the middle 80% of its filled states, over all its element's atoms, and its marks are the means around their 10% and 90% points. Its count includes its share of the bonds, so a formally empty shell has one too.", "Energies are from the Fermi level, and states are counted down to −12 eV, or −17 for Ga 4s and Ga 4p. A shell may have gaps between its marks, so its centre is a mean and needn't be a level. Weight in a distant band can pull a mark far out, and the centre too.", "Densities of states are of both spins, and are converged to about 5%, except beside narrow peaks and in dips. Those at the Fermi level are averaged over about 0.1 eV, so beside a steep edge they take in its tail.", "The rest of the states lies in shells that aren't named, such as most elements' outer s, or in no orbital, as between the atoms. Most metals' empty p shells aren't projected on, so their neighbours' counts and shares take in part of that weight.", "The empty d shell of Ca is projected on for the shares, and not for the counts.", "The d shell of Ca is wide enough to take in part of the neighbours' states, so its weight at the Fermi level can be too high.", "These states are calculated without spin–orbit coupling, which would split Pt 5d."], "structure": {"cell": {"a": 4.325, "c": 21.119}, "sites": [["Ca", "3a", 0, 0, 0], ["Ca", "3a", 0, 0, 0.1719], ["Pt", "3a", 0, 0, 0.4188], ["Ga", "3a", 0, 0, 0.7529]], "relaxed_in": "r²SCAN+rVV10", "starting_structure": "a guess, made by putting other elements into a known structure and scaling its cell"}, "values": {"filled_shells": {"Pt 5d": {"electrons_per_atom": 9.2, "centre_eV": -3.42, "lower_mark_eV": -4.5, "upper_mark_eV": -2.4}, "Ga 4s": {"electrons_per_atom": 1.5, "centre_eV": -6.56, "lower_mark_eV": -8.3, "upper_mark_eV": -1.5}, "Ga 4p": {"electrons_per_atom": 2.8, "centre_eV": -2.56, "lower_mark_eV": -4.6, "upper_mark_eV": -0.2}}, "states_at_the_fermi_level_per_eV_per_atom": 0.59, "mean_states_per_eV_per_atom_in_ranges_from_the_fermi_level": {"−1.5 to 0 eV": 0.5, "−0.3 to 0 eV": 0.73, "0 to 0.3 eV": 0.54, "0 to 1.5 eV": 0.68}, "shares_at_the_fermi_level_percent": {"Ga 4p": 35, "Ca 3d": 31, "Pt 5d": 10, "Ga 4s": 3, "the rest": 21}, "states_at_the_fermi_level_per_eV_per_atom_of_its_element": {"Ca 3d": 0.37, "Pt 5d": 0.24, "Ga 4s": 0.067, "Ga 4p": 0.84}}, "ground_state": {"method": "r²SCAN+rVV10", "program": "our DFT code", "energy_above_hull_meV_per_atom": 100, "magnetic_order": "none"}, "notes_on_the_results": {"notes": ["Within 1.5 eV of the Fermi level the density of states, per eV and atom and averaged over about 0.1 eV, is highest (0.82) at +0.90 eV. Within 1.5 eV of the Fermi level it is lowest (0.27) at the lower end of that range."]}, "run_times": {"this_property": ["Our DFT code, r²SCAN+rVV10 single point with density of states, 2 runs (4 atoms, 10×10×10 k-mesh, 18×18×18 k-mesh for the density of states): 27 to 43 s each on 16 vCPUs (Intel Xeon).", "Of these, the runs added for the analysis of the shells (methods run: r²SCAN+rVV10) used 7.2 vCPU-minutes.", "Of these, the runs added for the analysis of the Fermi level (methods run: r²SCAN+rVV10) used 11 vCPU-minutes.", "A calculation may also rest on runs that weren't added for it."]}}